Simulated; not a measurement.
{"material": "amorphous Si₅₇Sc₂₉Y₈Al₆ oxide", "family": "silicate, aluminate and oxynitride glasses", "design": {"Al": 6, "Mg": 0, "Sr": 0, "La": 0, "Y": 8, "Sc": 29, "Ta": 0, "Ti": 0, "nitrogen": 0}, "nominal_atomic_percent": {"Si": 20.47, "Sc": 10.41, "Y": 2.87, "Al": 2.15, "O": 64.09}, "method": "One small cell of this glass, which a learned potential quenched from the melt. r²SCAN in the DFT code relaxed the atoms without spin, in a cell whose volume the potential had set, and HSE06 was run on the result. A gap lies between a cell's highest filled and lowest empty levels at Γ, so tail and defect states count. The formation energy is from the elements' crystals and O₂ and N₂ molecules, with no correction. The quench is many orders of magnitude faster than any real melt's, and the glass has no hydrogen or pores, so a deposited film may be denser or lighter. This composition may crystallise or unmix when it is really melted.", "check_against_measurements": "None of these values has been checked against measurements.", "atoms_in_the_cell": {"Al": 2, "O": 50, "Sc": 8, "Si": 16, "Y": 2}, "shows_crystalline_order": false, "formation_energy_ev_per_atom": -3.194, "r2scan_gap_ev": 4.516, "hse06_gap_ev": 5.931, "relaxation": {"converged": true, "steps": 8, "energy_change_ev": -0.108, "largest_force_left_ev_per_angstrom": 0.043}, "structure_from_the_learned_potential": {"cubic_cell_side_angstrom": 10.192, "positions_angstrom": {"Al": [[5.655, 9.614, 5.931], [8.043, 5.826, 7.362]], "O": [[6.729, 4.931, 8.266], [7.511, 7.485, 7.188], [9.683, 5.972, 7.811], [5.261, 6.989, 9.378], [2.986, 8.127, 10.04], [5.933, 9.697, 1.644], [5.622, 5.431, 1.689], [7.907, 4.654, 6.079], [3.711, 3.619, 2.099], [2.155, 1.75, 5.48], [4.45, 5.79, 7.355], [1.647, 4.373, 7.668], [7.409, 10.073, 6.719], [7.201, 2.419, 5.042], [8.102, 0.819, 2.814], [8.827, 9.168, 8.823], [1.629, 1.979, 2.941], [0.054, 6.714, 4.654], [2.241, 2.354, 0.342], [9.863, 2.23, 4.714], [0.15, 1.09, 8.603], [1.243, 7.468, 1.872], [8.231, 5.324, 0.765], [1.759, 8.734, 4.768], [2.999, 6.369, 4.517], [7.637, 5.257, 3.361], [3.766, 1.012, 2.053], [3.201, 5.993, 1.303], [7.072, 7.404, 1.854], [0.355, 4.746, 2.073], [9.66, 9.183, 3.731], [9.673, 8.876, 6.3], [3.603, 8.475, 3.004], [4.305, 8.315, 5.719], [6.739, 9.38, 4.489], [8.669, 3.073, 1.901], [0.223, 9.887, 0.728], [3.406, 1.54, 7.724], [2.08, 6.839, 7.306], [4.981, 9.593, 7.74], [10.01, 3.683, 9.828], [6.222, 2.102, 1.452], [4.706, 0.867, 5.493], [4.516, 4.454, 9.739], [4.697, 0.742, 9.92], [4.202, 3.426, 5.977], [8.266, 1.043, 0.152], [1.567, 4.145, 4.592], [1.237, 6.113, 9.713], [5.953, 1.994, 7.914]], "Sc": [[8.472, 3.847, 4.396], [3.889, 7.794, 7.914], [8.221, 0.751, 4.952], [1.276, 5.848, 3.356], [2.911, 5.059, 6.139], [7.613, 9.054, 2.827], [1.214, 2.685, 8.908], [6.305, 3.379, 6.576]], "Si": [[3.263, 7.988, 4.513], [7.229, 5.799, 1.937], [1.224, 2.57, 4.447], [7.832, 1.744, 1.527], [3.641, 1.878, 6.107], [5.191, 0.863, 1.242], [2.064, 6.993, 0.561], [0.145, 8.282, 4.938], [5.306, 5.507, 8.717], [9.529, 0.204, 9.667], [1.031, 5.855, 8.114], [9.455, 4.241, 1.008], [4.839, 0.936, 8.344], [2.789, 2.309, 1.811], [4.273, 4.755, 1.124], [8.34, 8.857, 7.311]], "Y": [[4.899, 7.837, 1.237], [1.433, 9.607, 2.403]]}}, "structure_relaxed_by_dft": {"cubic_cell_side_angstrom": 10.192, "positions_angstrom": {"Al": [[5.671, 9.617, 5.93], [8.037, 5.831, 7.35]], "O": [[6.711, 4.941, 8.243], [7.508, 7.487, 7.144], [9.68, 6.023, 7.79], [5.253, 7.006, 9.374], [2.969, 8.152, 10.029], [5.939, 9.685, 1.643], [5.59, 5.436, 1.662], [7.934, 4.614, 6.102], [3.661, 3.634, 2.058], [2.192, 1.764, 5.492], [4.417, 5.841, 7.367], [1.643, 4.406, 7.66], [7.434, 10.073, 6.684], [7.248, 2.39, 5.054], [8.113, 0.808, 2.811], [8.84, 9.151, 8.805], [1.64, 1.976, 2.951], [0.042, 6.715, 4.607], [2.183, 2.292, 0.353], [9.889, 2.229, 4.711], [0.141, 1.109, 8.598], [1.253, 7.455, 1.875], [8.199, 5.322, 0.786], [1.759, 8.73, 4.739], [2.995, 6.384, 4.533], [7.554, 5.192, 3.387], [3.793, 1.038, 2.077], [3.197, 6.016, 1.27], [7.042, 7.376, 1.919], [0.307, 4.748, 2.098], [9.675, 9.191, 3.73], [9.68, 8.861, 6.287], [3.62, 8.482, 3.019], [4.303, 8.338, 5.726], [6.759, 9.366, 4.477], [8.667, 3.065, 1.89], [0.22, 9.874, 0.704], [3.429, 1.531, 7.739], [2.059, 6.884, 7.304], [5.014, 9.59, 7.751], [9.983, 3.707, 9.818], [6.238, 2.089, 1.44], [4.754, 0.891, 5.514], [4.5, 4.463, 9.706], [4.672, 0.727, 9.934], [4.244, 3.428, 6.044], [8.265, 1.024, 0.144], [1.59, 4.148, 4.607], [1.228, 6.133, 9.703], [5.998, 1.974, 7.959]], "Sc": [[8.487, 3.833, 4.407], [3.843, 7.82, 7.944], [8.276, 0.732, 4.933], [1.289, 5.841, 3.347], [2.928, 5.069, 6.151], [7.62, 9.053, 2.821], [1.195, 2.697, 8.905], [6.354, 3.325, 6.605]], "Si": [[3.269, 7.997, 4.521], [7.193, 5.77, 1.971], [1.25, 2.572, 4.458], [7.845, 1.733, 1.523], [3.676, 1.879, 6.134], [5.199, 0.86, 1.248], [2.053, 7.014, 0.541], [0.155, 8.276, 4.933], [5.294, 5.53, 8.706], [9.524, 0.198, 9.645], [1.021, 5.883, 8.105], [9.427, 4.245, 1.006], [4.86, 0.924, 8.358], [2.777, 2.295, 1.8], [4.242, 4.768, 1.083], [8.346, 8.852, 7.293]], "Y": [[4.903, 7.813, 1.264], [1.38, 9.594, 2.405]]}}, "run_times": ["a learned potential's quench at 7 K/ps in LAMMPS, 4 melts to a run, 4 runs (401 atoms): 2,955 to 3,486 s each on 4 vCPUs (AMD EPYC, Intel Xeon).", "a learned potential's quench of 6 small cells in LAMMPS (78 atoms): 188 s on 4 vCPUs (AMD EPYC).", "r²SCAN relaxation, 6 runs (78 to 81 atoms): 31 to 139 s each on 16 vCPUs (AMD EPYC, Intel Xeon).", "r²SCAN single point, 6 runs (78 to 81 atoms): 6 to 13 s each on 16 vCPUs (AMD EPYC, Intel Xeon).", "HSE06 single point, 6 runs (78 to 81 atoms): 13 to 26 s each on 16 vCPUs (AMD EPYC, Intel Xeon)."]}